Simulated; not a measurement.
{"material": "P6₄22 TaSi₂(0001) on F-43m InAs(110)", "family": "metals on semiconductors and insulators", "design": {"substrate": "InAs", "film": "TaSi2", "fit": 1}, "method": "One abrupt interface between two stoichiometric slabs in vacuum, at 0 K, with the film strained to the substrate. Indices are on the axes of each space group's standard setting. Each crystal was relaxed beforehand in r²SCAN+rVV10 in VASP. The learned potential PET-MAD ranked its faces and endings, and with D3 chose the arrangement, and but for magnetic metals and some other magnets set the film's thinning and inner displacements and each slab's far face, which DFT holds as they are. r²SCAN+rVV10 in our DFT code (PAW, 480 eV, dipole correction) relaxed up to 6 Å on each side of the interface, and the same atoms of each slab alone, for up to three pairs of endings. The values are those of the pair with the highest work of separation less the cost of its two cuts, which is the potential's less what the bare slabs gain in DFT. Band edges are those of the unstrained bulk crystals in HSE06, plus any spin–orbit shift from r²SCAN in VASP, lined up by the atoms' potentials in each slab's middle, and followed to the interface along any field there.", "check_against_measurements": {"summary": "The barriers were compared with published measurements on 249 pairs, whatever face was measured and with a pair's two barriers related by its measured gap, and were 0.45 eV off for electrons and 0.53 for holes (root mean square), with the largest misses on wide gaps. Their differences between two substrates under one metal beat predicting none, though for electrons only narrowly without the gaps of over 5 eV, but those between two metals on one substrate didn't: they were 0.44 eV off against 0.38, though 70% of those measured at 0.2 eV or more had the right sign. The works were compared with those of 62 pairs, mostly from liquid drops on ceramics or glass and then raised by 28% (the median by which the solid metals' calculated surface energies exceed their liquids' measured surface tensions), and were 0.76 J/m² too high on average, most of all on nitrides, SiC and diamond, and their differences were worse than predicting none (1.04 against 0.54 J/m²). The dipole is unchecked. Where two metals' barriers were calculated to differ by 0.65 eV or more, the measured difference was typically a third of that, so a ranking of metals is the calculation's, and may not hold in real contacts. The 25 electron barriers that were calculated at 0.6 eV or less, with 1.5 eV or more for holes, were 0.5 eV too low on average. About a fifth of the library was added after this comparison: most of its magnets, ordered alloys and semimetals, every crystal of over 24 atoms, and those with Pr, Nd or a noble gas. Eleven electron barriers with those metals, seven of them Cr's, were then 0.77 eV off, or 0.43 without Cr on BN, which was 2.2 eV too low. Three more were stopped unfinished.", "properties": {"electron barrier": {"bar": "missed, with an error in a change of substrate of 0.63 eV, against a bar of 0.40 and 1.31 for predicting no change", "least_change_taken_as_resolved": "0.65 eV"}, "hole barrier": {"bar": "missed, with an error in a change of substrate of 0.80 eV, against a bar of 0.40 and 1.71 for predicting no change", "least_change_taken_as_resolved": "0.8 eV"}}, "failed": {"a barrier's change between two metals on one substrate": "an error of 0.44 eV, against a bar of 0.40 and 0.38 for predicting no change", "work of separation": "an error in a change of 1.04 J/m², against a bar of 0.45 and 0.54 for predicting no change"}}, "known_limit": "Against measurements of liquid metals on crystals with a gap, this method's works of separation did worse than predicting no change. They are those of ideal, clean faces, and can be many times the measured ones, above all on diamond, SiC and nitrides. Our DFT code often warns that a k-mesh, which is shifted off Γ, lacks the crystal's symmetry. For 107 bulk crystals with that warning, the HSE06 gaps were within 0.1 eV of VASP's. Its effect on the slabs is untested.", "warnings": ["Nothing tests how far the two crystals would react in time, or whether this interface could be grown. Other faces, endings or oxygen contents can give very different values."], "caution": "Some of these results are doubtful; see the notes after them.", "substrate": {"formula": "InAs", "space_group": "F-43m", "lattice_lengths_A": [6.088, 6.088, 6.088], "face": "(110)", "cells_in_the_ending": 1, "outer_planes_before_relaxing": "InAs, InAs at 2.2 Å", "on_the_relaxed_bare_face": "each element's outermost atom lies at a depth of 0.0 Å for As and 0.7 Å for In", "hse06_gap_eV": 0.29, "r2scan_rvv10_gap_without_spin_orbit_coupling_eV": 0.12, "spin_orbit_coupling_included": true, "bare_ionisation_energy_eV": 5.13, "bare_electron_affinity_eV": 4.84}, "film": {"formula": "TaSi2", "space_group": "P6_422", "lattice_lengths_A": [4.767, 4.767, 6.553], "face": "(0001)", "cells_in_the_ending": 1, "outer_planes_before_relaxing": "TaSi₂, TaSi₂ at 2.2 Å", "on_the_relaxed_bare_face": "each element's outermost atom lies at a depth of 0.0 Å for Si and 0.3 Å for Ta", "note": "The lattice lengths are the unstrained crystal's, and the bare levels the strained film's.", "bare_work_function_eV": 4.43}, "fit": "5 cells of TaSi₂(0001) on 4 of InAs(110), with [1-100] along [1-10], in 104.8 Å² and 178 atoms; the film is strained by +4.3% and +2.2% in the plane and −1.1% along its normal", "values": {"electron_barrier_eV": -0.5, "hole_barrier_eV": 0.8, "work_of_separation_J_per_m2": 1.58, "shortest_distance_across_A": 2.35, "interface_dipole_eV": 0.09}, "standard_errors": {"electron_barrier_eV": 0.5, "hole_barrier_eV": 0.5, "interface_dipole_eV": 0.5}, "definitions": {"electron_barrier_eV": "The substrate's conduction edge less the Fermi level.", "hole_barrier_eV": "The Fermi level less the substrate's valence edge.", "work_of_separation_J_per_m2": "The energy to part the interface into two relaxed slabs, with the film still strained.", "shortest_distance_across_A": "The shortest distance between an atom of the substrate and one of the film.", "interface_dipole_eV": "How far joining raises the film's levels against the substrate's, from where a common vacuum level puts them.", "standard_errors": "Rough allowances for tied endings, a field in a slab, charge in r²SCAN's bands or a semimetal's gap on the k-mesh. They aren't statistical, and leave out the method's own error."}, "search": ["the learned potential PET-MAD, with D3's dispersion, relaxed 32 placings, and has a work of separation of 1.62 J/m² for this one", "InAs ends, before relaxing and in one cell of its face, in InAs, InAs at 2.2 Å", "TaSi₂ ends, before relaxing and in one cell of its face, in TaSi₂, TaSi₂ at 2.2 Å", "TaSi₂ is chiral, and the search may have laid it in either hand"], "other_endings": [], "bonding": "shortest distance across 2.35 Å (Si–As, the film's atom first); contacts within 1.17 times their covalent radii and 0.7 Å of both atoms' shortest: Si–As 1.9 per nm² at 2.35–2.37 Å, Ta–As 4.8 per nm² at 2.53–3.03 Å, Si–In 6.7 per nm² at 2.59–2.91 Å, Ta–In 3.8 per nm² at 2.85–3.18 Å", "structure": {"cell_A": [[-8.609, 0.0, 0.0], [-4.305, -12.175, 0.0], [0.0, 0.0, 48.0]], "symbols": "In As In As In As In As In As In As In As In As In As In As In As In As In As In As In As In As In As In As In As In As In As In As In As In As In As In As In As In As In As In As In As In As In As In As In As In As In As In As In As In As In As In As In As In As Ta Si Si Ta Si Si Ta Si Si Ta Si Si Ta Si Si Ta Si Si Ta Si Si Ta Si Si Ta Si Si Ta Si Si Ta Si Si Ta Si Si Ta Si Si Ta Si Si Ta Si Si Ta Si Si Ta Si Si Ta Si Si Ta Si Si Ta Si Si Ta Si Si Ta Si Si Ta Si Si Ta Si Si Ta Si Si Ta Si Si Ta Si Si Ta Si Si Ta Si Si Ta Si Si", "substrate_atoms": 88, "positions_from_the_learned_potential_A": [[-8.61, -5.65, 7.29], [-6.45, -4.37, 6.56], [-6.45, -3.05, 8.87], [-8.6, -1.53, 8.99], [-8.61, -6.07, 11.14], [-6.45, -4.53, 11.09], [-6.46, -3.04, 13.26], [-8.61, -1.52, 13.26], [-4.3, -0.0, 15.41], [-6.46, -4.57, 15.41], [-6.46, -3.04, 17.57], [-4.3, -1.52, 17.57], [-8.61, -6.09, 19.72], [-6.46, -4.57, 19.72], [-6.46, -3.04, 21.87], [-8.61, -1.52, 21.87], [-8.62, -6.1, 24.0], [-6.44, -4.65, 23.96], [-6.45, -3.17, 26.09], [-8.56, -1.61, 26.01], [-8.93, -6.09, 28.31], [-6.52, -4.79, 28.15], [-4.3, -5.65, 7.29], [-2.15, -4.37, 6.56], [-2.14, -3.05, 8.87], [-4.3, -1.53, 8.99], [-4.3, -6.07, 11.14], [-2.15, -4.53, 11.09], [-2.15, -3.04, 13.26], [-4.3, -1.52, 13.26], [-0.0, -0.0, 15.41], [-2.15, -4.57, 15.41], [-2.15, -3.04, 17.57], [-8.61, -1.52, 17.57], [-4.3, -6.09, 19.72], [-2.15, -4.57, 19.72], [-2.15, -3.04, 21.87], [-4.3, -1.52, 21.87], [-4.28, -6.14, 24.03], [-2.16, -4.59, 24.02], [-2.24, -2.9, 26.01], [-4.43, -1.51, 26.04], [-4.09, -5.99, 28.36], [-2.16, -3.92, 28.41], [-8.61, -11.74, 7.29], [-6.45, -10.45, 6.56], [-6.45, -9.14, 8.87], [-8.6, -7.62, 8.99], [-8.61, -12.15, 11.14], [-6.45, -10.62, 11.09], [-6.46, -9.13, 13.26], [-8.61, -7.61, 13.26], [-4.3, -6.09, 15.41], [-6.46, -10.65, 15.41], [-6.46, -9.13, 17.57], [-4.3, -7.61, 17.57], [-4.3, 0.0, 19.72], [-6.46, -10.65, 19.72], [-6.46, -9.13, 21.87], [-8.61, -7.61, 21.87], [-8.61, -12.09, 23.94], [-6.46, -10.59, 24.07], [-6.45, -9.16, 26.32], [-8.59, -7.6, 26.19], [-4.47, -0.23, 28.31], [-6.4, -10.86, 28.3], [-4.3, -11.74, 7.29], [-10.76, -10.45, 6.56], [-10.75, -9.14, 8.87], [-4.3, -7.62, 8.99], [-4.3, -12.15, 11.14], [-10.76, -10.62, 11.09], [-10.76, -9.13, 13.26], [-4.3, -7.61, 13.26], [-8.61, -6.09, 15.41], [-10.76, -10.65, 15.41], [-10.76, -9.13, 17.57], [-8.61, -7.61, 17.57], [0.0, 0.0, 19.72], [-10.76, -10.65, 19.72], [-10.76, -9.13, 21.87], [-4.3, -7.61, 21.87], [-4.32, -12.12, 23.97], [-10.78, -10.62, 24.08], [-10.74, -9.07, 26.19], [-4.29, -7.6, 26.27], [-8.36, -0.43, 28.31], [-10.55, -9.68, 29.05], [-1.9, -0.07, 41.32], [-7.56, -9.77, 41.44], [-9.16, -2.54, 41.44], [-8.36, -1.29, 39.28], [-2.7, -1.29, 39.27], [-5.41, -11.02, 39.27], [-1.91, -2.5, 37.12], [-3.37, -0.11, 37.12], [-0.44, -0.02, 37.12], [-1.91, -0.08, 34.98], [-7.68, -9.77, 34.98], [-9.05, -2.55, 35.01], [-8.36, -1.3, 32.88], [-2.72, -1.33, 32.86], [-5.43, -11.0, 32.88], [-1.88, -2.53, 30.7], [-3.2, -0.16, 30.75], [-0.58, -0.07, 30.79], [-6.21, -2.5, 41.32], [-7.56, -0.03, 41.44], [-4.85, -4.98, 41.44], [-4.06, -3.72, 39.28], [-7.01, -3.72, 39.27], [-5.41, -1.28, 39.27], [-6.21, -4.94, 37.12], [-7.67, -2.55, 37.12], [-4.75, -2.46, 37.12], [-6.21, -2.49, 34.97], [-7.67, -0.0, 34.98], [-4.74, -4.99, 34.97], [-4.07, -3.72, 32.8], [-7.0, -3.71, 32.82], [-5.44, -1.27, 32.77], [-6.25, -4.91, 30.68], [-7.65, -2.53, 30.63], [-4.96, -2.49, 30.62], [-6.21, -7.37, 41.32], [-7.56, -4.9, 41.44], [-4.85, -9.85, 41.44], [-4.06, -8.59, 39.28], [-7.01, -8.59, 39.27], [-5.41, -6.15, 39.27], [-6.21, -9.81, 37.12], [-7.67, -7.42, 37.12], [-4.75, -7.33, 37.12], [-6.21, -7.37, 34.97], [-7.66, -4.88, 34.99], [-4.74, -9.85, 34.99], [-4.05, -8.57, 32.84], [-7.0, -8.59, 32.84], [-5.39, -6.16, 32.79], [-6.22, -9.84, 30.73], [-7.58, -7.4, 30.65], [-4.91, -7.48, 30.61], [-1.9, -4.94, 41.32], [-3.25, -2.46, 41.44], [-9.16, -7.41, 41.44], [-8.36, -6.16, 39.28], [-2.7, -6.16, 39.27], [-9.72, -3.72, 39.27], [-10.52, -7.37, 37.12], [-3.37, -4.98, 37.12], [-9.05, -4.89, 37.12], [-1.9, -4.94, 34.98], [-3.4, -2.47, 34.99], [-9.05, -7.43, 34.99], [-8.33, -6.17, 32.88], [-2.69, -6.19, 32.87], [-9.71, -3.68, 32.87], [-10.44, -7.31, 30.72], [-3.14, -4.97, 30.77], [-9.09, -4.87, 30.8], [-10.51, -9.81, 41.32], [-3.25, -7.33, 41.44], [-4.85, -0.11, 41.44], [-8.36, -11.03, 39.28], [-11.31, -11.03, 39.27], [-9.72, -8.59, 39.27], [-6.21, -0.07, 37.12], [-11.98, -9.85, 37.12], [-9.05, -9.76, 37.12], [-10.52, -9.81, 34.96], [-3.38, -7.32, 34.99], [-4.74, -0.13, 34.97], [-8.37, -11.04, 32.82], [-11.28, -11.05, 32.79], [-9.75, -8.57, 32.81], [-6.31, -0.1, 30.6], [-3.61, -9.96, 30.7], [-8.84, -9.59, 30.7]], "relaxed_positions_A": [[-8.61, -5.65, 7.29], [-6.45, -4.37, 6.56], [-6.45, -3.05, 8.87], [-8.6, -1.53, 8.99], [-8.61, -6.07, 11.14], [-6.45, -4.53, 11.09], [-6.46, -3.04, 13.26], [-8.61, -1.52, 13.26], [-4.3, 0.0, 15.41], [-6.46, -4.57, 15.41], [-6.46, -3.04, 17.57], [-4.3, -1.52, 17.57], [-8.61, -6.09, 19.72], [-6.46, -4.57, 19.72], [-6.46, -3.04, 21.87], [-8.61, -1.52, 21.87], [-8.61, -6.12, 24.03], [-6.43, -4.67, 23.93], [-6.42, -3.12, 26.01], [-8.56, -1.62, 25.98], [-8.75, -5.95, 28.37], [-6.19, -4.69, 28.11], [-4.3, -5.65, 7.29], [-2.15, -4.37, 6.56], [-2.14, -3.05, 8.87], [-4.3, -1.53, 8.99], [-4.3, -6.07, 11.14], [-2.15, -4.53, 11.09], [-2.15, -3.04, 13.26], [-4.3, -1.52, 13.26], [0.0, 0.0, 15.41], [-2.15, -4.57, 15.41], [-2.15, -3.04, 17.57], [-8.61, -1.52, 17.57], [-4.3, -6.09, 19.72], [-2.15, -4.57, 19.72], [-2.15, -3.04, 21.87], [-4.3, -1.52, 21.87], [-4.29, -6.2, 24.08], [-2.17, -4.64, 23.98], [-2.22, -2.94, 25.95], [-4.38, -1.49, 26.0], [-3.88, -6.23, 28.54], [-2.04, -3.78, 28.41], [-8.61, -11.74, 7.29], [-6.45, -10.45, 6.56], [-6.45, -9.14, 8.87], [-8.6, -7.62, 8.99], [-8.61, -12.15, 11.14], [-6.45, -10.62, 11.09], [-6.46, -9.13, 13.26], [-8.61, -7.61, 13.26], [-4.3, -6.09, 15.41], [-6.46, -10.65, 15.41], [-6.46, -9.13, 17.57], [-4.3, -7.61, 17.57], [-4.3, 0.0, 19.72], [-6.46, -10.65, 19.72], [-6.46, -9.13, 21.87], [-8.61, -7.61, 21.87], [-8.57, -12.06, 23.94], [-6.44, -10.54, 24.1], [-6.51, -9.22, 26.48], [-8.56, -7.54, 26.26], [-4.65, -0.47, 28.38], [-6.47, -11.04, 28.4], [-4.3, -11.74, 7.29], [-10.76, -10.45, 6.56], [-10.75, -9.14, 8.87], [-4.3, -7.62, 8.99], [-4.3, -12.15, 11.14], [-10.76, -10.62, 11.09], [-10.76, -9.13, 13.26], [-4.3, -7.61, 13.26], [-8.61, -6.09, 15.41], [-10.76, -10.65, 15.41], [-10.76, -9.13, 17.57], [-8.61, -7.61, 17.57], [0.0, 0.0, 19.72], [-10.76, -10.65, 19.72], [-10.76, -9.13, 21.87], [-4.3, -7.61, 21.87], [-4.31, -12.08, 23.98], [-10.75, -10.59, 24.08], [-10.72, -9.03, 26.23], [-4.32, -7.64, 26.32], [-8.46, -0.92, 28.46], [-10.57, -9.72, 29.03], [-1.91, -0.04, 41.34], [-7.57, -9.74, 41.46], [-9.17, -2.52, 41.46], [-8.38, -1.26, 39.3], [-2.71, -1.26, 39.29], [-5.43, -11.0, 39.28], [-1.92, -2.48, 37.14], [-3.38, -0.09, 37.14], [-0.45, 0.0, 37.14], [-1.92, -0.06, 34.99], [-7.71, -9.73, 34.97], [-9.04, -2.55, 35.01], [-8.36, -1.27, 32.87], [-2.73, -1.3, 32.82], [-5.43, -10.97, 32.89], [-1.81, -2.47, 30.68], [-3.12, -0.12, 30.67], [-0.56, 0.02, 30.78], [-6.22, -2.48, 41.34], [-7.57, -0.0, 41.46], [-4.87, -4.95, 41.46], [-4.07, -3.7, 39.3], [-7.02, -3.7, 39.29], [-5.43, -1.26, 39.28], [-6.22, -4.91, 37.14], [-7.69, -2.52, 37.14], [-4.76, -2.43, 37.14], [-6.22, -2.46, 34.97], [-7.69, 0.04, 34.98], [-4.74, -4.97, 34.96], [-4.06, -3.71, 32.74], [-7.02, -3.71, 32.81], [-5.42, -1.25, 32.75], [-6.4, -4.97, 30.62], [-7.7, -2.51, 30.64], [-5.11, -2.52, 30.61], [-6.22, -7.35, 41.34], [-7.57, -4.87, 41.46], [-4.87, -9.82, 41.46], [-4.07, -8.57, 39.3], [-7.02, -8.57, 39.29], [-5.43, -6.13, 39.28], [-6.22, -9.78, 37.14], [-7.69, -7.39, 37.14], [-4.76, -7.3, 37.14], [-6.22, -7.33, 34.98], [-7.69, -4.82, 34.99], [-4.73, -9.85, 34.99], [-4.06, -8.55, 32.83], [-7.04, -8.57, 32.85], [-5.39, -6.12, 32.76], [-6.25, -9.83, 30.76], [-7.66, -7.4, 30.65], [-5.09, -7.49, 30.61], [-1.91, -4.91, 41.34], [-3.26, -2.44, 41.46], [-9.17, -7.39, 41.46], [-8.38, -6.13, 39.3], [-2.71, -6.13, 39.29], [-9.73, -3.69, 39.28], [-10.53, -7.35, 37.14], [-3.38, -4.96, 37.14], [-9.06, -4.87, 37.14], [-1.92, -4.92, 34.99], [-3.42, -2.43, 34.97], [-9.05, -7.44, 35.0], [-8.36, -6.15, 32.89], [-2.73, -6.18, 32.84], [-9.71, -3.65, 32.87], [-10.43, -7.3, 30.71], [-2.89, -4.9, 30.73], [-9.05, -4.85, 30.8], [-10.52, -9.78, 41.34], [-3.26, -7.31, 41.46], [-4.87, -0.08, 41.46], [-8.38, -11.0, 39.3], [-11.32, -11.0, 39.29], [-9.73, -8.56, 39.28], [-6.22, -0.04, 37.14], [-11.99, -9.83, 37.14], [-9.06, -9.74, 37.14], [-10.53, -9.79, 34.97], [-3.41, -7.28, 34.99], [-4.74, -0.11, 34.96], [-8.37, -11.01, 32.76], [-11.31, -11.01, 32.76], [-9.75, -8.55, 32.81], [-6.38, -0.12, 30.62], [-3.65, -9.89, 30.66], [-8.85, -9.54, 30.65]], "largest_force_eV_per_A": 0.041}, "notes_on_the_results": {"warnings": ["r²SCAN all but closes InAs's gap, so its edges are less sure.", "The Fermi level has reached r²SCAN's own conduction band, whose carriers hold it back, so the barriers are less sure. The edges are read just behind the relaxed atoms.", "A negative barrier's size isn't reliable, since the edges were corrected after the charge had settled, and the k-mesh misses the band's extremum. It means that there is little or no barrier, and that the other is about the gap."]}, "run_times": ["structure search with the learned potential PET-MAD and D3 (178 atoms): 386 s on 16 vCPUs (AMD EPYC).", "r²SCAN+rVV10 potentials and edges of a bulk crystal in our DFT code (2 atoms): 4 s on 16 vCPUs (AMD EPYC).", "HSE06 band edges of a bulk crystal in our DFT code (2 atoms): 6 s on 16 vCPUs (AMD EPYC).", "r²SCAN+rVV10 relaxation of a slab in our DFT code, 3 runs (88 to 178 atoms): 97 to 795 s each on 16 vCPUs (AMD EPYC, Intel Xeon).", "r²SCAN+rVV10 single point of a slab in our DFT code (178 atoms): 313 s on 60 vCPUs (AMD EPYC).", "r²SCAN+rVV10 single point of a slab in our DFT code, 2 runs (88 to 90 atoms): 100 to 177 s each on 16 vCPUs (AMD EPYC, Intel Xeon)."]}